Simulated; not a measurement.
{"film": "amorphous Ga₂O₃", "defect": "an oxygen vacancy", "series": "Oxygen vacancies in amorphous Ga₂O₃, from site to site", "method": "Plane-wave PAW DFT in our DFT code, at the one k-point (¼, ¼, ¼) and at the film's own fixed lattice. r²SCAN found the structures, with the middle of a smooth cutoff at 330 eV in the searches and then at 540 eV. HSE06, DD-PBE0 and HISS are single points at those structures, at 510 eV. DD-PBE0 has 1/ε∞ = 0.307 of exact exchange, by the film's calculated ε∞, and HISS is a double range-separated hybrid. An even number of electrons was relaxed without spin, and then tested for a lower magnetic state in r²SCAN, but in the hybrids only at saddles with a narrow gap. \"HSE06, relaxed\" is no single point, but has each structure converged again in HSE06. At each charge DFT relaxed starting structures about the site, and for a full shell that stayed there a learned potential proposed more. The lowest form at the site was taken, which needn't be the lowest in the cell. Where hops were searched, it then settled, step by step, into any lower minimum that it reaches with its electrons kept, either over less than 0.2 eV or, if that minimum is no hop away, by a way no higher than its lowest hop. Values are for the settled form unless they say otherwise. A vacancy lies at that O site of the perfect film which is left over when all O are matched to those by the least movement, so it can move while trapped electrons stay on some of the same metals. An ionised one often settles at another site, and its main level then includes that move. Annealing, which wasn't done, would let an ionised one find lower sites and the glass close up further about it, and so raise its levels. A hop moves an O or H by over 1.5 Å to another site, or changes what an H is bonded to. It keeps any trapped electrons at every minimum and saddle on its way, and in r²SCAN has a barrier back of at least 0.15 eV. Its barrier is r²SCAN's highest saddle over the start, with no zero-point energy or correction for images. Where it has several, those within 0.1 eV of that one were tested too, and some lower ones, as where its prefactor is large. Its rate adds the waiting time over any of them that lengthens the wait by a quarter or more in some method. An untested one may still be the slowest. A rate is along that one way, and counts no time in any minimum but the start. A hop's end may fall further. A single hop may be undone, so these aren't the activation energies of diffusion. Climbing-image nudged elastic bands (NEBs) ran towards the likeliest neighbouring minima. A saddle was sought at each hump, and any that converged was relaxed down both sides, until saddles, or NEBs with no hump, joined the two ends, or a few rounds had run. The lowest hops found are given, with each sort of end in turn. Rates are from harmonic transition-state theory with quantum modes and no thermal expansion, times Skodje and Truhlar's tunnelling factor for a parabolic barrier. A prefactor is one saddle's rate divided by exp(−barrier/kT), so it includes the zero-point energy, which the barrier leaves out. Every method's rate has r²SCAN's prefactor, in which any other mode within 15 cm⁻¹ of zero counts as 15. The modes are the whole cell's, at the lower cutoff. Structures and charges are r²SCAN's. In, Ga and Zn count as bonded to O within 2.65, 2.35 and 2.5 Å, and to H within 2.45, 2.2 and 2.25. A bond to O is broken or made if it passes that by 0.15 Å on both sides. Coordinates are in Å from the O, the vacant site, the H or the middle of two H.", "film's_making": "The film is modelled by 8 cubic, periodic and stoichiometric cells of 180 atoms, with no surface and no hydrogen of their own. A learned potential cooled each from a melt, at 10 K/ps from 1,900 to 700 K, at no pressure. r²SCAN relaxed the cells to zero pressure, though a cube keeps a shear stress of about 1 GPa, and aged them: it put a vacancy (neutral, and +2) or a proton at each O, or a hydride beside each metal atom, relaxed, undid that and relaxed again, and kept any form that was over 0.04 eV lower with no O–O or metal–metal bond. A wider search can still find lower ones. A sputtered or ALD film isn't made so, and its structure may differ.", "known_errors": "At 34 sites r²SCAN's search was repeated with twice the effort and another seed. Of their 50 lowest barriers, 37 stayed within 0.05 eV. The rest moved by a median of 24%, and three several-fold, mostly as the defect began in another form. At the full cutoff and with opposite finite differences, 12 hops' r²SCAN prefactors moved by 0.08 of a decade (root mean square; 20%), but the harmonic approximation itself wasn't tested. Converged again in cells eight times as large, in r²SCAN at the lower cutoff, 61 barriers moved by 0.10 eV (root mean square; 12% of their mean), and most where the defect rearranges the film widely. Nine more had saddles whose filled level lay over r²SCAN's conduction edge or within 0.3 eV of it, and at least four of those ionised. Even with their electrons kept at the defect, the nine fell by 25% on average (17% in HSE06 at those structures), and two by over 75%. At the same structures, 31 r²SCAN barriers differed in VASP by 0.05 eV (root mean square; 6%). Against the RPA at the same structures, 36 barriers of defects with H were on average 12% lower in r²SCAN, and 7 to 8% in HSE06 and DD-PBE0, while HISS's scattered by 12%. For 24 of bare vacancies, the root mean square difference was 5% in HSE06 and DD-PBE0, 10% in r²SCAN and 14% in HISS. ", "lab_check": "We found no measured barrier or rate that is known to be this defect's, so these values are unchecked. Models of films' anneals and transistors' drift that were built on like calculations have missed their tests against measurements.", "cell": {"atoms": "Ga72 O108", "side_Å": 12.91, "film's_density_g/cm³": 5.26}, "site": "cell 6, site 126 (Ga3), an O that was chosen at random, apart from its cell's others", "charges": [{"charge": "+2", "start": {"vacant_O_site_in_the_perfect_film": {"its_metals_(and_how_many_O_each_has)": "Ga at 1.79 Å (4 O), Ga at 1.86 Å (5 O), Ga at 1.98 Å (5 O)", "Bader_charge_e": -1.33, "electron's_potential_energy_over_the_mean_at_O_eV": 0.13}}, "search": "13 relaxations at neighbouring places, 58 NEBs and 70 saddles", "hops": [{"hop": "the vacancy moves", "saddles_on_the_way": 3, "at_the_highest": "a rearrangement on the way", "film's_change": {"furthest_move": "O by 2.58 Å", "move_over_0.5_Å": "5 O and 3 Ga", "bonds_broken": "6 Ga–O", "bonds_made": "7 Ga–O"}, "saddle": {"its_unstable_mode_moves_most": "O", "moving_O's_metals": "Ga at 1.83 Å (4 O), Ga at 1.92 Å (6 O), Ga at 2.35 Å (6 O)", "atoms_within_3.5_Å_of_the_moving_O_xyz": "O 0.00 0.00 0.00; Ga -0.99 -0.90 -1.25; Ga 1.82 -0.59 -0.09; Ga -0.27 -1.01 2.10; Ga 1.10 1.75 -1.33; O 1.55 -1.31 1.70; O 1.23 -2.04 -1.20; O -2.51 0.25 -1.00; O 2.16 1.46 0.86; O 2.04 0.33 -1.89; O -2.02 -0.30 2.04; O -0.58 2.26 -1.86; O 0.40 0.64 2.94; Ga -2.86 0.72 0.77; O -0.44 -0.93 -3.04; O -1.94 -2.49 -1.12; O -1.01 -2.81 1.66; O -2.38 2.47 0.67"}, "end": {"metals_about_the_emptied_site": "Ga3"}, "end_over_the_start_eV": {"r²SCAN": -1.51, "HSE06": -1.53, "DD-PBE0": -1.57, "HISS": -1.63, "HSE06, relaxed": -1.57}, "barrier_eV": {"r²SCAN": 0.31, "HSE06": 0.33, "DD-PBE0": 0.34, "HISS": 0.34, "HSE06, relaxed": 0.3}, "barrier's_range_across_methods": {"eV": 0.04, "percent_of_their_mean": 12}, "notes": ["It has no rates, as the start or the saddle has another imaginary mode, or the saddle none."]}, {"hop": "the vacancy moves", "saddles_on_the_way": 3, "film's_change": {"furthest_move": "O by 1.51 Å", "move_over_0.5_Å": "2 O and 1 Ga", "bonds_broken": "2 Ga–O", "bonds_made": "3 Ga–O"}, "saddle": {"its_unstable_mode_moves_most": "O", "moving_O's_metals": "Ga at 1.80 Å (4 O), Ga at 1.83 Å (4 O)", "atoms_within_3.5_Å_of_the_moving_O_xyz": "O 0.00 0.00 0.00; Ga -1.07 -1.42 -0.24; Ga 0.68 1.60 0.56; Ga 0.37 0.84 -2.45; O 0.41 2.37 -1.08; O -0.01 -2.82 0.37; O 2.51 1.31 0.75; O -2.81 -1.08 0.28; O -1.30 -2.10 -1.98; Ga -0.62 -0.32 3.10; O 2.49 0.22 -2.08; O 2.82 -1.63 0.16; O -0.12 2.78 1.75; O -1.50 0.74 -2.83; Ga 3.28 0.07 -0.42; Ga 1.65 -2.90 -0.50", "imaginary_wavenumber_cm⁻¹": 177}, "end": {"metals_about_the_emptied_site": "Ga3"}, "end_over_the_start_eV": {"r²SCAN": -0.92, "HSE06": -0.84, "DD-PBE0": -0.8, "HISS": -0.76, "HSE06, relaxed": -0.85}, "barrier_eV": {"r²SCAN": 0.35, "HSE06": 0.48, "DD-PBE0": 0.55, "HISS": 0.66, "HSE06, relaxed": 0.48}, "barrier's_range_across_methods": {"eV": 0.32, "percent_of_their_mean": 63}, "zero-point_change_eV": -0.08, "rates": {"100 °C": {"prefactor_THz": 90.0, "log10_of_the_rate_per_second": {"r²SCAN": 9.3, "HSE06": 7.5, "DD-PBE0": 6.5, "HISS": 5.0, "HSE06, relaxed": 7.4}, "range_in_decades": 4.3}, "250 °C": {"prefactor_THz": 66.0, "log10_of_the_rate_per_second": {"r²SCAN": 10.5, "HSE06": 9.2, "DD-PBE0": 8.5, "HISS": 7.4, "HSE06, relaxed": 9.2}, "range_in_decades": 3.0}, "400 °C": {"prefactor_THz": 58.0, "log10_of_the_rate_per_second": {"r²SCAN": 11.2, "HSE06": 10.2, "DD-PBE0": 9.7, "HISS": 8.8, "HSE06, relaxed": 10.2}, "range_in_decades": 2.4}}}, {"hop": "the vacancy moves", "saddles_on_the_way": 4, "at_the_highest": "a rearrangement on the way", "film's_change": {"furthest_move": "O by 1.88 Å", "move_over_0.5_Å": "11 O and 6 Ga", "bonds_broken": "12 Ga–O", "bonds_made": "9 Ga–O"}, "saddle": {"its_unstable_mode_moves_most": "Ga", "moving_O's_metals": "Ga at 1.76 Å (4 O), Ga at 1.91 Å (5 O)", "atoms_within_3.5_Å_of_the_moving_O_xyz": "O 0.00 0.00 0.00; Ga 0.61 1.40 -0.88; Ga 0.96 -1.61 0.34; Ga -1.77 -1.31 -1.09; O -0.28 -2.31 -0.91; O 0.85 -1.50 2.21; O -2.93 -0.45 0.08; O 2.46 1.54 -0.73; O 0.35 2.97 0.06; O -0.62 1.19 2.69; Ga 1.14 0.25 2.85; O 2.86 -1.13 0.32; O -0.09 1.79 -2.55; Ga 0.20 2.70 1.92; O -2.13 -0.47 -2.60", "imaginary_wavenumber_cm⁻¹": 115}, "end": {"metals_about_the_emptied_site": "Ga3"}, "end_over_the_start_eV": {"r²SCAN": -0.2, "HSE06": -0.26, "DD-PBE0": -0.29, "HISS": -0.4, "HSE06, relaxed": -0.27}, "barrier_eV": {"r²SCAN": 0.53, "HSE06": 0.53, "DD-PBE0": 0.53, "HISS": 0.49, "HSE06, relaxed": 0.53}, "barrier's_range_across_methods": {"eV": 0.04, "percent_of_their_mean": 7}, "zero-point_change_eV": 0.01, "rates": {"100 °C": {"prefactor_THz": 12.0, "log10_of_the_rate_per_second": {"r²SCAN": 5.9, "HSE06": 5.9, "DD-PBE0": 5.9, "HISS": 6.4, "HSE06, relaxed": 5.9}, "range_in_decades": 0.5}, "250 °C": {"prefactor_THz": 13.0, "log10_of_the_rate_per_second": {"r²SCAN": 8.0, "HSE06": 8.0, "DD-PBE0": 8.0, "HISS": 8.4, "HSE06, relaxed": 8.0}, "range_in_decades": 0.4}, "400 °C": {"prefactor_THz": 14.0, "log10_of_the_rate_per_second": {"r²SCAN": 9.2, "HSE06": 9.2, "DD-PBE0": 9.2, "HISS": 9.5, "HSE06, relaxed": 9.2}, "range_in_decades": 0.3}}}]}, {"charge": "0", "start": {"vacant_O_site_in_the_perfect_film": {"its_metals_(and_how_many_O_each_has)": "Ga at 1.79 Å (4 O), Ga at 1.86 Å (5 O), Ga at 1.98 Å (5 O)", "Bader_charge_e": -1.33, "electron's_potential_energy_over_the_mean_at_O_eV": 0.13}, "trapped_electrons": {"of_the_highest_filled_level": "Ga with 3 O has 25% (and gains 0.75 e), Ga with 4 O has 16% (and gains 0.46 e)", "closest_of_those_metals": "Ga–Ga at 2.54 Å, against 3.24 in the perfect film"}}, "search": "14 relaxations at neighbouring places, 15 NEBs and 15 saddles", "ionising": "It can give electrons to the conduction band. In r²SCAN the lowest such way found has its top 2.56 eV over the start. That is only an upper bound, and has no rate, since the band lies well over its true edge at this k-point.", "hops": [{"hop": "the vacancy moves", "saddles_on_the_way": 1, "film's_change": {"furthest_move": "O by 2.00 Å", "move_over_0.5_Å": "1 O and 1 Ga", "bonds_broken": "1 Ga–O", "bonds_made": "1 Ga–O"}, "saddle": {"its_unstable_mode_moves_most": "O", "moving_O's_metals": "Ga at 1.81 Å (4 O), Ga at 1.85 Å (4 O)", "atoms_within_3.5_Å_of_the_moving_O_xyz": "O 0.00 0.00 0.00; Ga -1.01 -1.38 -0.60; Ga 0.73 1.64 0.43; Ga -0.37 -0.16 2.37; O 0.44 2.37 -1.24; O 0.03 -2.78 0.05; Ga 0.34 0.84 -2.66; O -2.76 -1.06 -0.07; O 2.61 1.38 0.47; O 2.90 -1.58 -0.11; O 0.05 2.98 1.57; O -1.28 -2.10 -2.31; Ga 1.70 -2.84 -0.77; Ga 3.36 0.13 -0.69; O 0.09 -1.90 2.88", "imaginary_wavenumber_cm⁻¹": 375}, "end": {"trapped_electrons": {"of_the_highest_filled_level": "Ga with 3 O has 22% (and gains 0.63 e), Ga with 4 O has 21% (and gains 0.57 e)", "closest_of_those_metals": "Ga–Ga at 2.54 Å, against 3.18 in the perfect film"}, "metals_about_the_emptied_site": "Ga3"}, "end_over_the_start_eV": {"r²SCAN": -0.11, "HSE06": -0.18, "DD-PBE0": -0.21, "HISS": -0.27, "HSE06, relaxed": -0.21}, "barrier_eV": {"r²SCAN": 2.23, "HSE06": 2.5, "DD-PBE0": 2.75, "HISS": 3.07, "HSE06, relaxed": 2.48}, "barrier's_range_across_methods": {"eV": 0.84, "percent_of_their_mean": 32}, "zero-point_change_eV": -0.1, "rates": {"100 °C": {"prefactor_THz": 1300.0, "log10_of_the_rate_per_second": {"HSE06": -18.6, "DD-PBE0": -22.0, "HISS": -26.3, "HSE06, relaxed": -18.3}, "range_in_decades": 8.0}, "250 °C": {"prefactor_THz": 900.0, "log10_of_the_rate_per_second": {"HSE06": -9.1, "DD-PBE0": -11.5, "HISS": -14.6, "HSE06, relaxed": -8.9}, "range_in_decades": 5.7}, "400 °C": {"prefactor_THz": 760.0, "log10_of_the_rate_per_second": {"HSE06": -3.8, "DD-PBE0": -5.7, "HISS": -8.1, "HSE06, relaxed": -3.7}, "range_in_decades": 4.4}}, "notes": ["At the saddle, in r²SCAN, the highest filled level lies over the conduction edge or within 0.3 eV of it, so in a larger cell the band may take its electrons."]}]}], "note_on_the_runs": "A run of rough relaxations has up to four, with the time of all and the steps of the longest.", "run_times": ["rough r²SCAN relaxations of a search, in our DFT code, 8 runs (179 atoms): 115 to 621 s each on 8 vCPUs (AMD EPYC).", "rough r²SCAN bands, with their saddles and descents, in our DFT code, 73 runs (179 atoms): 132 to 2,573 s each on 8 vCPUs (AMD EPYC, Intel Xeon).", "r²SCAN saddle search and single point, in our DFT code, 5 runs (179 atoms): 302 to 611 s each on 8 vCPUs (AMD EPYC, Intel Xeon).", "single points in HSE06, DD-PBE0, HISS, with the search for lower states, in our DFT code, 2 runs (179 atoms): 39 to 40 s each on one H100.", "HSE06 saddle search and single point, in our DFT code, 2 runs (179 atoms): 30 to 44 s each on one H100.", "r²SCAN relaxation and single point, in our DFT code, 4 runs (179 atoms): 231 to 366 s each on 8 vCPUs (AMD EPYC).", "single points in HSE06, DD-PBE0, HISS, with the search for lower states, in our DFT code, 6 runs (179 atoms): 35 to 118 s each on one H200.", "HSE06 relaxation and single point, in our DFT code, 4 runs (179 atoms): 19 to 25 s each on one H200.", "the whole cell's rough r²SCAN force constants, by finite differences, in our DFT code, 4 runs (179 atoms): 159 to 216 s each on one H200.", "the whole cell's rough r²SCAN force constants, by finite differences, in our DFT code, 3 runs (179 atoms): 179 to 261 s each on one H100.", "HSE06 saddle search and single point, in our DFT code, 2 runs (179 atoms): 29 s each on one H200.", "single points in r²SCAN, HSE06, DD-PBE0, HISS, with the search for lower states, in our DFT code, 3 runs (179 atoms): 38 to 51 s each on one H100."]}